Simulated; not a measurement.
{"reaction": "Hf(CH3)2Cp2 + cyclo[NHSiH2NHSiH2] → Hf(NHSiH2NHSiH2(cyclo[CHCHCHCHCH]))(CH3)2Cp", "site": "cyclo[NHSiH2NHSiH2] stands for a silazane ring of two Si. The surface is silicon nitride.", "what": "Exchange, which opens the ring. It breaks Hf–C and Si–N, and makes Hf–N and Si–C.", "abbreviations": {"Cp": "cyclopentadienyl, C5H5"}, "about": "In area-selective deposition, unwanted growth often starts at a few sites or flaws of the surface that should stay bare. This is one first reaction at such a site, of a precursor, a fragment of one, an inhibitor, a co-reactant or a by-product. The second reactant is a small molecule that stands for one site of a surface, and its other groups only cap the bonds that would go on into the solid. It's free in the gas, so it lacks the solid's stiffness, crowding and neighbouring sites, and a cap that bends round and binds can set a value or a trend. Each molecule is taken as a monomer, though some dimerise, as many of Al's do. The entropies and rates are those of two free molecules, so they don't give a chance of sticking to a surface. The reaction was listed by rule, so the same pair may react faster in another way, and its molecules may never have been made. A complex may be held by a cap, and needn't be the lowest. Formulas show which atoms were joined at the start, and no multiple bonds.", "method": {"program": "PySCF 2.15.1, in Gaussian basis sets with density fitting. Elements beyond Kr have scalar-relativistic core potentials, and lighter ones no relativity.", "search": "The learned potential OrbMol-v2 searched each molecule's shapes, conformers and spins. It sought the path from random guesses with the bonds half made, and by drawing the free molecules together, and followed each saddle down on both sides. Isomers of one complex are taken to interconvert freely.", "structures": "The lowest few forms of each molecule and the lowest path's saddles were relaxed in ωB97X-D3(BJ), in def2-TZVP with def2-SVP on C and H. So were that path's intermediates, and the reactants' complex and the deepest one where the potential binds them by over 34 kJ/mol, in one whole spin. That functional also gave the harmonic vibrations (by finite differences), the dipoles, the Mayer bond orders and the Hirshfeld charges, whose free atoms are spherical, spin-restricted Hartree–Fock ones.", "energies": "Single points on those structures in def2-TZVPD, with no counterpoise correction. ωB97M-V is the main method, and each molecule has the spin that is lowest in it. Open shells are unrestricted, and so is a singlet saddle, pair's complex or molecule with a partly filled d shell, where ωB97X-D3(BJ) finds that lower. Those states were tested for stability only in that functional, from which the others start. The d⁰ molecules of Cr, Ru and Os were tested too, unless a doubt says otherwise, but are taken as open shells only where all four functionals prefer that by 8 kJ/mol or more, since exact exchange favours it. Other singlet molecules are restricted and untested. r²SCAN has no exact exchange, and usually puts barriers too low. Spin–orbit coupling is left out, but for the levels of free O, OH and halogen atoms, which are from separate first-order PBE0 runs in our DFT code.", "thermal_terms": "Ideal gases at 1 bar, of rigid rotors with unscaled harmonic vibrations, each in one conformer. The entropy of modes under about 100 cm⁻¹ is damped by Grimme's formula. All the methods share these terms.", "rates": "Transition-state theory from the free reactants over each saddle, with Eckart's tunnelling. That is in series with their meeting, as hard spheres 5 Å across, and with the products' parting, by detailed balance with such a meeting (or for a single product, with its falling apart at kT/h). They're forward rates, in the limit of high pressure, with any complex in a steady state. An error of 10 kJ/mol changes one eightfold at 300 °C. The shared entropies' error can be tenfold too, and isn't in the spread."}, "known_errors": ["Against measurements on small molecules, ωB97M-V missed three of our five marks. Its reaction enthalpies are off by 7 kJ/mol on average (8%) in 27 cases with no transition metal, which passed, and by 20 (24%) in 14 with one, which missed. Its 16 rates of abstraction are off threefold on average, which passed. Its 12 other rates are off twentyfold, and their changes between like cases by 106%, which missed. The worst are its only two of transition metals: Ti(NMe2)4 with NH3 is ten million times too slow, for no known reason, and Fe(CO)4 with H2, which changes spin, 20,000 times too fast. Its 20 activation energies are off by 7 kJ/mol (42%), which missed. In that order CCSD(T), which lacks that Ti case, is off by 6%, 16%, elevenfold, eightfold and 21%. Four more cases have no calculated rate. Nearly all the rates are of silanes and germanes, and none is of Mo, W, Ru, Rh or Ir, nor of an exchange between centres, a silylation, an addition to an oxo or a transfer of O.", "In 47 random cases with a rate, most of them small, a separate search from other random starts gave one over ten times higher in 1 (2%), by 300,000 times, and over ten times lower in 2.", "DFT refines only the potential's lowest saddle for a stage, unless that fails. ", "No site's model was checked against a measurement on a surface. So a small difference between two sites may be chance."], "molecules": {"Hf(CH3)2Cp2": {"spin": "singlet", "reacting_bonds": ["Hf–C 2.50 Å, order 0.35; summed over that group's 5 donor atoms, 1.67"], "charges_e": ["Hf +0.53"], "dipole_D": 1.9, "symmetry_number": 2}, "cyclo[NHSiH2NHSiH2]": {"spin": "singlet", "reacting_bonds": ["Si–N 1.73 Å, order 1.05"], "charges_e": ["Si +0.42"], "dipole_D": 0.0, "symmetry_number": 4}, "Hf(NHSiH2NHSiH2(cyclo[CHCHCHCHCH]))(CH3)2Cp": {"spin": "singlet", "reacting_bonds": ["Hf–N 2.11 Å, order 0.91", "Si–C 1.90 Å, order 0.92"], "charges_e": ["Hf +0.61", "Si +0.38"], "dipole_D": 2.78, "symmetry_number": 1}}, "the_parted_bond_in_the_product": "Hf–C 5.44 Å, order 0.00", "reaction_enthalpy_at_298_K_kJ_mol": {"ωB97M-V": 7.4, "PW6B95-D3(BJ)": 20.6, "PBE0-D3(BJ)": 3.3, "r²SCAN-D4": 3.7, "range": "17.3 kJ/mol, 198% of their mean size", "signs": "agree"}, "of_which_zero_point_kJ_mol": 1.0, "reaction_entropy_at_298_K_J_mol_K": -162.8, "ωB97M-V_reaction_free_energy_at_1_bar_kJ_mol": {"100 °C": 69.3, "200 °C": 87.2, "300 °C": 105.0, "400 °C": 122.9}, "paths": [{"whole_spin": "singlet", "tries": 208, "path": "The lowest found. A lower one may exist.", "stages": [{"saddle_between": "the reactants' complex and the product, by descents on the potential, whose saddle is like this one", "imaginary_mode_cm-1": "81i", "enthalpy_over_the_free_reactants_at_298_K_kJ_mol": {"ωB97M-V": 88.2, "PW6B95-D3(BJ)": 75.7, "PBE0-D3(BJ)": 73.2, "r²SCAN-D4": 78.3, "range": "15.0 kJ/mol, 19% of their mean size", "signs": "agree"}, "of_which_zero_point_kJ_mol": 8.1, "entropy_at_298_K_J_mol_K": -201.7, "parting": ["Hf–C 2.71 Å, order 0.33; summed over that group's 5 donor atoms, 0.49", "Si–N 1.87 Å, order 0.76"], "forming": ["Hf–N 2.24 Å, order 0.53", "Si–C 2.32 Å, order 0.37"], "other_bonds_between_the_two": ["Hf–Si 2.95 Å, order 0.24", "Hf–H 2.16 Å, order 0.23", "C–Si 2.44 Å, order 0.34"], "charge_on_the_first_reactants_atoms_e": 0.0, "structure_Å": "Hf 0.00 0.00 0.00; C 1.05 -1.82 0.87; H 0.78 -2.69 0.24; H 0.74 -2.07 1.90; H 2.15 -1.76 0.87; C -1.88 -1.06 -0.66; H -2.34 -0.67 -1.59; H -1.56 -2.10 -0.88; H -2.68 -1.13 0.09; C -0.04 0.95 -2.32; H -1.00 1.31 -2.69; C 0.45 -0.38 -2.43; H -0.06 -1.21 -2.91; C 1.71 -0.43 -1.79; H 2.34 -1.32 -1.69; C 2.00 0.85 -1.27; H 2.89 1.14 -0.72; C 0.92 1.71 -1.61; H 0.83 2.76 -1.34; C 0.09 2.22 3.38; H -0.55 2.39 4.25; C 0.64 0.96 2.99; H 0.57 0.02 3.55; C 1.52 1.20 1.89; H 2.24 0.47 1.52; C 1.54 2.59 1.65; H 2.12 3.10 0.89; C 0.65 3.22 2.55; H 0.43 4.28 2.59; N -3.25 1.16 1.96; H -4.08 0.88 2.45; Si -1.59 0.77 2.36; H -1.12 -0.55 1.77; H -1.77 0.36 3.79; N -1.23 1.70 0.78; H -0.64 2.52 0.89; Si -2.94 2.01 0.52; H -3.49 1.46 -0.74; H -3.22 3.47 0.53"}]}], "rates": {"°C": [100, 200, 300, 400], "log10_rate_constant_cm3_per_molecule_and_s": {"ωB97M-V": [-29.3, -26.6, -24.8, -23.5], "PW6B95-D3(BJ)": [-27.6, -25.2, -23.6, -22.5], "PBE0-D3(BJ)": [-27.2, -24.9, -23.4, -22.3], "r²SCAN-D4": [-27.9, -25.5, -23.9, -22.7], "range": [2.1, 1.7, 1.4, 1.2]}, "ωB97M-V_log10_chance_per_collision": [-19.8, -17.0, -15.3, -14.0], "ωB97M-V_limited_at_300_°C_by": "a saddle", "ωB97M-V_tunnelling_factor_at_the_highest_saddle": [1.0, 1.0, 1.0, 1.0]}, "doubts": ["Some of these results are doubtful; see the notes after them."], "notes_on_the_results": {"doubts": ["In the product the new group has bent back and binds the metal again (Hf–N 2.54 Å, order 0.27), which lowers its enthalpy and entropy. A surface may not allow that, unless it's by a neighbouring group of the site itself.", "The highest saddle is also held by another of the model's groups (Hf–H 2.16 Å, order 0.23). Unless that is a neighbouring group of the site itself, a surface may not offer it, so the saddle may lie too low.", "cyclo[NHSiH2NHSiH2] has an imaginary mode, of 164i cm⁻¹, which is counted as real. A lower structure may lie near.", "On the potential the singlet saddle's descent towards the reactants stops in a strained form, about 56 kJ/mol over them. The way between the two wasn't sought, so the barrier may be higher."]}, "run_times": ["search over shapes, conformers and spins, with the learned potential OrbMol-v2, 2 runs (29 to 39 atoms): 193 to 377 s each on 16 vCPUs (AMD EPYC).", "ωB97X-D3(BJ) relaxations and vibrations, and single points in four functionals, in PySCF, 2 runs (10 to 29 atoms): 187 to 4,411 s each on 8 vCPUs (AMD EPYC).", "search over shapes, conformers and spins, with the learned potential OrbMol-v2 (10 atoms): 28 s on 4 vCPUs (AMD EPYC).", "ωB97X-D3(BJ) relaxations and vibrations, and single points in four functionals, in PySCF (39 atoms): 6,319 s on 32 vCPUs (AMD EPYC).", "search for a reaction's path, with the learned potential OrbMol-v2, 2 runs (39 atoms): 2,652 to 3,624 s each on 16 vCPUs (AMD EPYC, Intel Xeon).", "ωB97X-D3(BJ) saddle search and vibrations, and single points in four functionals, in PySCF (39 atoms): 5,723 s on 32 vCPUs (Intel Xeon)."]}